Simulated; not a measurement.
{"series": "Paramagnetic vanadium on a cation's site, where that cation's formal charge and the defect's charge add to +4, with S = 1/2", "what_changes": "the host or the site, and with them perhaps the atom that holds the spin", "about": "These values are gathered from the members' own records, and the series may have further members that aren't given here. A pair of members is compared in the methods that have both. The methods disagree on it if two put it in opposite orders, each by more than any stated margin, and it's otherwise too close to tell if one is within that margin. Signs are counted likewise. A percentage is null where the mean size is within the margin. Agreement between methods doesn't show that they're right.", "quantities": [{"quantity": "the isotropic hyperfine coupling of ⁵¹V, in MHz", "methods_and_checks": ["These are calculated by DFT in VASP, in HSE06, a dielectric-dependent PBE0, r²SCAN and PBEsol, all at HSE06's static structure, with no spin–orbit coupling. Even in the hybrids, a small isotropic part can be off by tens of per cent or more for that reason, as each record's tests on radicals show. Each cell has one k-point. For the same spin density a coupling goes as 1/S. Against measured couplings, HSE06's median error in size was 7% for nuclei other than transition-metal guests' own, which passed our check, and 39% for those, which missed it: d³ and d⁵ ions were too small, and the d⁷ and d⁸ ions of Co, Ni and Cu too large."], "members": [{"member": "V_Al(+1) in wurtzite AlN", "note": "its one k-point may be rough. In PBEsol this coupling differs between the one k-point and a mesh by 16% of the larger.", "HSE06": -84.8, "DD-PBE0": -85.9}, {"member": "V_Al(+1) in α-Al₂O₃", "HSE06": -121.0, "DD-PBE0": -125.0, "PBEsol": -113.0}, {"member": "V_Ga(+1) in crystalline InGaZnO₄, with Ga and Zn ordered in rows", "HSE06": -120.0, "DD-PBE0": -121.0}, {"member": "V_Ga(+1) in β-Ga₂O₃", "note": "on site 2 of Ga's 2 kinds (6 O at a mean 2.00 Å in the crystal)", "HSE06": -111.0, "DD-PBE0": -114.0, "PBEsol": -101.0}, {"member": "V_Ge(0) in rutile GeO₂", "HSE06": -105.0, "DD-PBE0": -107.0, "PBEsol": -91.4}, {"member": "V_Hf(0) in hafnon, HfSiO₄", "HSE06": -150.0, "DD-PBE0": -152.0, "PBEsol": -142.0}, {"member": "V_Hf(0) in monoclinic HfO₂", "HSE06": -130.0, "DD-PBE0": -131.0, "PBEsol": -119.0}, {"member": "V_In(+1) in bixbyite In₂O₃", "note": "on site 2 of In's 2 kinds (6 O at a mean 2.19 Å in the crystal). In PBEsol this coupling differs between the one k-point and a mesh by 14% of the larger.", "HSE06": -127.0, "DD-PBE0": -127.0, "PBEsol": -91.6}, {"member": "V_La(+1) in hexagonal La₂O₃", "note": "a core term was replaced from the other methods", "HSE06": -108.0, "DD-PBE0": -108.0, "PBEsol": -95.3}, {"member": "V_Mg(+2) in rock-salt MgO", "HSE06": -124.0, "PBEsol": -116.0}, {"member": "V_Si(0) in β-Si₃N₄", "note": "a core term was replaced from the other methods", "HSE06": -78.5, "DD-PBE0": -80.3, "PBEsol": -75.8}, {"member": "V_Sn(0) in rutile SnO₂", "HSE06": -111.0, "DD-PBE0": -113.0, "PBEsol": -44.2}, {"member": "V_Ti(0) in anatase TiO₂", "HSE06": -131.0, "DD-PBE0": -128.0, "r²SCAN": -103.0, "PBEsol": -99.0}, {"member": "V_Ti(0) in rutile TiO₂", "HSE06": -111.0, "DD-PBE0": -103.0, "r²SCAN": -77.6, "PBEsol": -75.4}, {"member": "V_Ti(0) in tetragonal SrTiO₃", "note": "its own record has a further note", "HSE06": -126.0, "DD-PBE0": -122.0, "r²SCAN": -93.1, "PBEsol": -90.6}, {"member": "V_Y(+1) in bixbyite Y₂O₃", "note": "on site 2 of Y's 2 kinds (6 O at a mean 2.28 Å in the crystal)", "HSE06": -130.0, "DD-PBE0": -132.0, "r²SCAN": -101.0, "PBEsol": -117.0}, {"member": "V_Zr(0) in monoclinic ZrO₂", "note": "a small coupling of Zr is rough", "HSE06": -126.0, "DD-PBE0": -125.0, "r²SCAN": -97.5, "PBEsol": -114.0}]}, {"quantity": "the net spin in the space that is nearer to the guest than to any other atom, in electrons", "methods_and_checks": ["These are calculated by DFT in VASP, in HSE06, a dielectric-dependent PBE0, r²SCAN and PBEsol, all at HSE06's static structure, with no spin–orbit coupling. Even in the hybrids, a small isotropic part can be off by tens of per cent or more for that reason, as each record's tests on radicals show. Each cell has one k-point. For the same spin density a coupling goes as 1/S. Against measured couplings, HSE06's median error in size was 7% for nuclei other than transition-metal guests' own, which passed our check, and 39% for those, which missed it: d³ and d⁵ ions were too small, and the d⁷ and d⁸ ions of Co, Ni and Cu too large."], "members": [{"member": "V_Al(+1) in wurtzite AlN", "note": "its one k-point may be rough", "HSE06": 0.968, "DD-PBE0": 0.964, "r²SCAN": 0.954, "PBEsol": 0.918}, {"member": "V_Al(+1) in α-Al₂O₃", "HSE06": 0.958, "DD-PBE0": 0.962, "r²SCAN": 0.958, "PBEsol": 0.926}, {"member": "V_B(+1) in cubic BN", "HSE06": 0.943, "DD-PBE0": 0.937, "r²SCAN": 0.923, "PBEsol": 0.898}, {"member": "V_Ga(+1) in crystalline InGaZnO₄, with Ga and Zn ordered in rows", "HSE06": 0.97, "DD-PBE0": 0.968, "r²SCAN": 0.962}, {"member": "V_Ga(+1) in β-Ga₂O₃", "note": "on site 2 of Ga's 2 kinds (6 O at a mean 2.00 Å in the crystal)", "HSE06": 0.988, "DD-PBE0": 0.986, "r²SCAN": 0.99, "PBEsol": 0.956}, {"member": "V_Ge(0) in rutile GeO₂", "HSE06": 0.985, "DD-PBE0": 0.983, "r²SCAN": 0.984, "PBEsol": 0.944}, {"member": "V_Hf(0) in hafnon, HfSiO₄", "HSE06": 1.052, "DD-PBE0": 1.052, "r²SCAN": 1.053, "PBEsol": 0.993}, {"member": "V_Hf(0) in monoclinic HfO₂", "HSE06": 1.022, "DD-PBE0": 1.016, "r²SCAN": 1.022, "PBEsol": 0.974}, {"member": "V_In(+1) in bixbyite In₂O₃", "note": "on site 2 of In's 2 kinds (6 O at a mean 2.19 Å in the crystal)", "HSE06": 1.005, "DD-PBE0": 1.001, "r²SCAN": 1.0, "PBEsol": 0.838}, {"member": "V_La(+1) in hexagonal La₂O₃", "note": "a core term was replaced from the other methods", "HSE06": 0.945, "DD-PBE0": 0.94, "r²SCAN": 0.931, "PBEsol": 0.881}, {"member": "V_Mg(+2) in rock-salt MgO", "HSE06": 0.964, "DD-PBE0": 0.97, "r²SCAN": 0.963, "PBEsol": 0.929}, {"member": "V_Si(0) in orthorhombic Si₂N₂O", "HSE06": 0.96, "DD-PBE0": 0.966, "r²SCAN": 0.949, "PBEsol": 0.906}, {"member": "V_Si(0) in α-quartz SiO₂", "HSE06": 0.921, "DD-PBE0": 0.934, "r²SCAN": 0.918, "PBEsol": 0.884}, {"member": "V_Si(0) in β-Si₃N₄", "note": "a core term was replaced from the other methods", "HSE06": 0.975, "DD-PBE0": 0.972, "r²SCAN": 0.963, "PBEsol": 0.905}, {"member": "V_Sn(0) in rutile SnO₂", "HSE06": 1.007, "DD-PBE0": 1.005, "r²SCAN": 1.006, "PBEsol": 0.844}, {"member": "V_Ti(0) in anatase TiO₂", "HSE06": 0.973, "DD-PBE0": 0.956, "r²SCAN": 0.948, "PBEsol": 0.793}, {"member": "V_Ti(0) in rutile TiO₂", "HSE06": 0.981, "DD-PBE0": 0.954, "r²SCAN": 0.946, "PBEsol": 0.837}, {"member": "V_Ti(0) in tetragonal SrTiO₃", "note": "its own record has a further note", "HSE06": 0.94, "DD-PBE0": 0.916, "r²SCAN": 0.88, "PBEsol": 0.728}, {"member": "V_Y(+1) in bixbyite Y₂O₃", "note": "on site 2 of Y's 2 kinds (6 O at a mean 2.28 Å in the crystal)", "HSE06": 1.002, "DD-PBE0": 1.002, "r²SCAN": 0.996, "PBEsol": 0.954}, {"member": "V_Zn(+2) in wurtzite ZnO", "HSE06": 0.944, "DD-PBE0": 0.94, "r²SCAN": 0.941}, {"member": "V_Zr(0) in monoclinic ZrO₂", "note": "a small coupling of Zr is rough", "HSE06": 1.005, "DD-PBE0": 0.998, "r²SCAN": 1.0, "PBEsol": 0.955}], "agreement": {"margin": 0.02, "all methods": {"on_each_member's_sign": {"agree": 21, "disagree": 0}, "on_each_pair's_order": {"agree": 97, "disagree": 25, "too_close_to_tell": 88}}, "DD-PBE0 against HSE06": {"on_each_member's_sign": {"agree": 21, "disagree": 0}, "on_each_pair's_order": {"agree": 123, "disagree": 0, "too_close_to_tell": 87}, "mean_difference": -0.0041, "mean_absolute_difference_as_percent_of_the_mean_size": 0.7, "mean_absolute_difference_in_changes_between_members_as_percent_of_their_mean_size": 27.1}, "r²SCAN against HSE06": {"on_each_member's_sign": {"agree": 21, "disagree": 0}, "on_each_pair's_order": {"agree": 130, "disagree": 0, "too_close_to_tell": 80}, "mean_difference": -0.0105, "mean_absolute_difference_as_percent_of_the_mean_size": 1.1, "mean_absolute_difference_in_changes_between_members_as_percent_of_their_mean_size": 39.9}, "PBEsol against HSE06": {"on_each_member's_sign": {"agree": 19, "disagree": 0}, "on_each_pair's_order": {"agree": 80, "disagree": 25, "too_close_to_tell": 66}, "mean_difference": -0.0806, "mean_absolute_difference_as_percent_of_the_mean_size": 8.2, "mean_absolute_difference_in_changes_between_members_as_percent_of_their_mean_size": 163.7}}}]}